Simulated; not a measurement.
{"subject": "Segregation of W to the Σ5 (001) twist boundary of Mo (bcc)", "series": ["Guests at the Σ5 (001) twist boundary of Mo (bcc), in which the guest changes", "W at the grain boundaries of Mo (bcc), in which the boundary changes", "W at the Σ5 (001) twist boundary of bcc metals, in which the host changes"], "method": "Plane-wave PAW r²SCAN, at a cutoff of 450 eV, with no spin–orbit coupling, zero-point energy or entropy. The periodic cell has 164 sites and one guest for every 0.99 nm² of the boundary, 10.0 Å from its images. Its size is fixed, and its second boundary, whose atoms are held, is 13.1 Å away. The learned potential PET-MAD proposed forms at the boundary from 29 starts. r²SCAN relaxed 8 of those forms, mostly the likeliest to be lowest. The perfect crystal, in a cell of 128 sites, was searched likewise. The starts had the guest both on sites and in holes, and an atom that it replaces goes to the perfect crystal. The boundary has more symmetry than the whole cell, so some of the forms that were relaxed may be near copies. Only the lowest of any that match is listed. A guest beside a vacancy wasn't tried, and a large one may lie lower there. Relaxations ran to 0.015 eV/Å, looser than the program's default, on 4 k-points with a Gaussian smearing of 0.25 eV. Each energy is a single point on 22 k-points, at a smearing of 0.15 eV, with a search for lower electronic states, extrapolated to no smearing. In those the program solves a few k-points and interpolates to the rest, which isn't its default, and the search's trials take a coarser mesh. The other cells' meshes are about as dense. The other methods are such single points on r²SCAN's lowest structures, scaled to their own volume of Mo: PBEsol (330 eV, lengths × 0.9932) and RPBE (330 eV, lengths × 1.008). Neighbours are an element's atoms up to 1.25 times as far as its nearest. A segregation energy is a form's energy less that of the guest's lowest form in the perfect crystal, so a negative one means that the boundary binds it. Whether the guest would dissolve or precipitate isn't tested.", "known_errors": "In our tests on 14 cases in metals, twice the area moved the lowest segregation energy by 0.04 eV on average (6% of the mean size, and at most 0.20 eV), and the change in the work of separation by 0.05 eV on average (5% of the mean size, and at most 0.39 eV). Harder searches on other potentials found a form over 0.05 eV lower, in the bulk or at the boundary, in none of 40 random cases, and on the faces in 1 of 40.", "lab_check": "This sort missed its lab check, of segregation energies in metals. Differences between guests' enthalpies in one metal were off by 0.43 eV, or 139% of their measured size. The median of three of our higher-energy boundaries stood for a polycrystal. Ours is the lowest site's energy at 0 K, while a measurement is made hot, and averages over many sites.", "clean_boundary": {"method": "r²SCAN", "crystal": "bcc", "sigma": 5, "disorientation_deg": 36.87, "energy_J_m2": 2.285, "excess_volume_A": 0.18, "work_of_separation_J_m2": 4.71, "roomiest_hole_radius_A": 2.09, "roomiest_hole_radius_in_the_bulk_A": 1.76, "repeat_in_coincidence_cells": 1, "found_by": "A search of 1,030 trials on interatomic potentials, ranked by the learned PET-MAD, varied the grains' slide, the boundary's number of atoms and its repeat, at the crystal's composition. r²SCAN relaxed the lowest candidates, and this is the lowest of those that ended soundly, or the simplest that ties with it. Another form lies within 3% of its energy."}, "in_the_perfect_crystal": [{"form": "in place of Mo", "r²SCAN": {"site_without_the_guest": {"neighbours": "14 Mo at a mean 2.91 Å", "Voronoi_volume_A3": 15.6}, "guest_to_neighbours_A": {"Mo": [2.73, 2.73, 2.73, 2.73, 2.73, 2.73, 2.73, 2.73, 3.15, 3.15, 3.15, 3.15, 3.15, 3.15]}, "guest_Voronoi_volume_A3": 15.7, "largest_move_of_the_host_A": 0.0, "guest_Bader_charge_e": -0.18}}], "at_the_boundary": [{"form": "in place of Mo, 3.4 Å from the plane", "r²SCAN": {"site_without_the_guest": {"neighbours": "14 Mo at a mean 2.91 Å", "Voronoi_volume_A3": 15.8}, "guest_to_neighbours_A": {"Mo": [2.69, 2.7, 2.7, 2.72, 2.76, 2.76, 2.82, 2.91, 3.01, 3.08, 3.12, 3.15, 3.16, 3.19]}, "guest_Voronoi_volume_A3": 15.8, "largest_move_of_the_host_A": 0.02, "guest_Bader_charge_e": -0.16, "segregation_energy_eV": 0.03}}, {"form": "in place of Mo, 3.4 Å from the plane", "r²SCAN": {"site_without_the_guest": {"neighbours": "13 Mo at a mean 2.87 Å", "Voronoi_volume_A3": 15.4}, "guest_to_neighbours_A": {"Mo": [2.61, 2.67, 2.69, 2.69, 2.72, 2.74, 2.74, 2.74, 3.12, 3.14, 3.14, 3.19, 3.19]}, "guest_Voronoi_volume_A3": 15.4, "largest_move_of_the_host_A": 0.05, "guest_Bader_charge_e": -0.17, "segregation_energy_eV": 0.06}}, {"form": "in place of Mo, 1.9 Å from the plane (the tightest site)", "r²SCAN": {"site_without_the_guest": {"neighbours": "13 Mo at a mean 2.87 Å", "Voronoi_volume_A3": 15.3}, "guest_to_neighbours_A": {"Mo": [2.66, 2.67, 2.67, 2.67, 2.68, 2.68, 2.77, 2.77, 3.06, 3.07, 3.07, 3.26, 3.26]}, "guest_Voronoi_volume_A3": 15.3, "largest_move_of_the_host_A": 0.01, "guest_Bader_charge_e": -0.21, "segregation_energy_eV": 0.08}}, {"form": "in place of Mo, 1.9 Å from the plane", "r²SCAN": {"site_without_the_guest": {"neighbours": "11 Mo at a mean 2.83 Å", "Voronoi_volume_A3": 15.9}, "guest_to_neighbours_A": {"Mo": [2.56, 2.61, 2.69, 2.71, 2.74, 2.77, 2.91, 2.98, 3.05, 3.07, 3.08, 3.13, 3.15]}, "guest_Voronoi_volume_A3": 15.8, "largest_move_of_the_host_A": 0.13, "guest_Bader_charge_e": -0.2, "segregation_energy_eV": 0.12}}, {"form": "in place of Mo, on the plane (the roomiest site)", "r²SCAN": {"site_without_the_guest": {"neighbours": "12 Mo at a mean 2.93 Å", "Voronoi_volume_A3": 17.3}, "guest_to_neighbours_A": {"Mo": [2.67, 2.68, 2.79, 2.82, 2.88, 2.91, 2.92, 2.92, 3.01, 3.01, 3.23, 3.27]}, "guest_Voronoi_volume_A3": 17.3, "largest_move_of_the_host_A": 0.06, "guest_Bader_charge_e": -0.02, "segregation_energy_eV": 0.12}}], "lowest_form": {"segregation_energy_eV": {"r²SCAN": 0.03, "PBEsol": 0.03, "RPBE": 0.03}, "agreement": "In r²SCAN, PBEsol and RPBE the value is within 0.05 eV of zero."}, "cohesion": {"method": "The cell is parted at the weakest cut that was found for the clean boundary (others may be as weak) by 13 Å of vacuum, with a dipole correction, and relaxed. The change in the work of separation is the guest's energy on the faces less that in its lowest form at the boundary (Rice and Wang's measure), so a positive one strengthens it and a negative one embrittles it. This is ideal brittle parting, with no plasticity, and it matters only as far as the guest gathers there. r²SCAN relaxed 6 of the potential's forms on the faces.", "lab_check": "This sort passed its lab check, of the sign of a guest's effect on cohesion in metals. Most of those measurements are loose, and the size of the change is unchecked.", "doubts": ["Some of these results are doubtful; see the notes after them."], "with_the_guest_in_its_lowest_form_on_or_just_under_either_face": {"form": "in place of Mo, 2.9 Å beneath the outermost plane of a face", "r²SCAN": {"site_without_the_guest": {"neighbours": "14 Mo at a mean 2.86 Å", "Voronoi_volume_A3": 14.7}, "guest_to_neighbours_A": {"Mo": [2.62, 2.62, 2.62, 2.62, 2.72, 2.72, 2.72, 2.73, 2.91, 3.11, 3.15, 3.15, 3.15, 3.15]}, "guest_Voronoi_volume_A3": 14.8, "largest_move_of_the_host_A": 0.49, "guest_Bader_charge_e": 0.06, "change_in_work_function_eV": -0.01, "segregation_energy_eV": 0.01}, "change_in_work_of_separation_eV_per_guest": {"r²SCAN": -0.02, "PBEsol": -0.01, "RPBE": -0.02}, "at_this_coverage": {"r²SCAN": {"J_m2": 0.0, "percent_of_the_clean_work": -0.1}}, "agreement": "In r²SCAN, PBEsol and RPBE the value is within 0.05 eV of zero."}, "with_the_guest_left_where_that_cut_finds_it": "That cut misses the guest, which stays 4.5 Å under a face.", "notes_on_the_results": {"doubts": ["The host's moves on the faces count from a stored cell, which moves by up to 0.5 Å with no guest."]}}, "structure": {"about": "The lowest form at the boundary, relaxed in r²SCAN, in Å, from the guest outwards. The boundary is normal to z.", "cell": [[9.964, 0.0, 0.0], [0.0, 9.964, 0.0], [-1.984, 1.984, 26.197]], "atoms": "W 0.00 0.00 0.00; Mo 2.00 1.04 1.46; Mo 1.00 -1.97 -1.55; Mo -1.99 -0.95 -1.56; Mo -0.89 2.10 1.47; Mo 1.99 1.04 -1.61; Mo -0.99 2.03 -1.59; Mo -2.13 -0.81 1.66; Mo 1.14 -2.10 1.66; Mo 0.07 -0.20 3.00; Mo -0.99 -2.91 -0.01; Mo 2.97 -0.95 -0.02; Mo 0.01 0.04 -3.15; Mo -2.98 1.03 -0.02; Mo 1.02 3.02 -0.02; Mo -1.05 -2.71 3.01; Mo 1.07 2.62 3.39; Mo -3.96 -1.96 -0.02; Mo 2.00 -3.95 -0.01; Mo -0.99 -2.95 -3.16; Mo 2.99 -0.95 -3.16; Mo -1.73 1.59 3.79; Mo -2.99 1.04 -3.15; Mo 1.00 3.03 -3.16; Mo 4.00 2.07 -0.01; Mo -2.01 4.03 -0.02; Mo 2.93 -0.55 3.39; Mo -3.83 2.87 1.66; Mo -2.98 -3.95 1.45; Mo -0.10 4.96 1.47; Mo 1.00 -1.96 -4.70; Mo 0.00 -4.94 -1.60; Mo -1.99 -0.96 -4.71; Mo -2.99 -3.95 -1.61; Mo 3.99 -2.95 -1.59; Mo 4.09 -2.89 1.47; Mo -3.98 3.02 -1.55; Mo 4.98 0.04 -1.60; Mo -1.00 2.03 -4.72; Mo 2.99 4.03 -1.55; Mo 1.99 1.05 -4.76; Mo -5.08 -0.03 1.47; Mo 2.85 4.18 1.67; Mo 0.57 0.64 5.32; Mo 1.99 -3.95 -3.15; Mo -3.98 -1.96 -3.16; Mo 3.93 2.28 3.00; Mo 3.99 2.03 -3.16; Mo -1.99 4.03 -3.16; Mo -2.33 -0.62 5.12; Mo -3.91 -2.36 3.39; Mo -4.23 0.48 3.78; Mo 1.35 -2.30 5.12; Mo 0.75 -4.50 3.79; Mo -2.05 4.43 3.39; Mo 3.25 -3.39 3.78; Mo 0.02 0.04 -6.29; Mo -0.49 3.52 5.34; Mo 3.43 1.42 5.31; Mo -1.55 -3.56 5.31; Mo -3.63 2.68 5.12; Mo 3.98 -2.95 -4.72; Mo -2.99 -3.94 -4.76; Mo -3.98 3.03 -4.70; Mo 0.00 -4.95 -4.76; Mo 3.00 4.02 -4.71; Mo 4.99 0.03 -4.76; Mo -0.49 -1.46 6.80; Mo 3.00 -0.92 -6.31; Mo 4.98 4.98 0.00; Mo -1.00 -2.99 -6.30; Mo -3.01 1.04 -6.29; Mo 1.00 3.03 -6.29; Mo -1.53 1.52 6.79; Mo 4.49 -1.46 5.34; Mo 2.65 4.37 5.12; Mo 2.50 -0.48 6.81; Mo 1.50 2.55 6.81; Mo -4.91 4.77 3.00; Mo 1.97 -3.94 -6.29; Mo 4.99 -4.95 -3.15; Mo -3.98 -1.95 -6.30; Mo 3.98 1.99 -6.30; Mo -1.99 4.06 -6.31; Mo -3.48 -2.43 6.81; Mo -1.89 -0.89 -7.78; Mo 1.00 -1.95 -7.76; Mo -1.10 1.97 -7.78; Mo -4.44 0.54 6.79; Mo 0.54 -4.44 6.79; Mo -4.41 -4.34 5.31; Mo 1.84 1.19 -7.97; Mo 3.46 -3.46 6.79; Mo 0.51 0.54 8.38; Mo -2.48 4.50 6.81; Mo -2.47 -0.46 8.34; Mo 1.49 -2.45 8.34; Mo -0.49 3.52 8.40; Mo -1.49 -3.46 8.39; Mo 3.88 -3.01 -7.78; Mo 3.50 1.52 8.39; Mo -3.99 3.03 -7.76; Mo 3.09 4.09 -7.78; Mo -3.14 -3.79 -7.97; Mo -3.49 2.53 8.34; Mo -5.47 3.52 6.80; Mo 5.00 -4.95 -6.29; Mo 0.15 -5.09 -7.98; Mo 5.14 -0.11 -7.98; Mo 0.08 -0.38 -9.70; Mo 2.93 -0.71 -9.32; Mo 2.51 4.52 8.34; Mo -0.94 -3.20 -9.31; Mo -0.49 -1.46 9.94; Mo -5.47 -1.46 8.40; Mo -1.49 1.53 9.93; Mo 2.50 -0.47 9.95; Mo -3.07 1.46 -9.70; Mo 4.05 1.79 -9.31; Mo 1.50 2.53 9.95; Mo -0.25 2.47 -10.09; Mo -2.05 4.27 -9.32; Mo 1.91 -3.53 -9.70; Mo -2.74 -1.39 -10.09; Mo -3.48 -2.45 9.95; Mo -4.48 0.53 9.94; Mo 2.24 3.59 -10.09; Mo -4.48 5.52 8.38; Mo 3.49 -3.45 9.93; Mo -2.48 4.52 9.95; Mo 0.51 5.51 9.94; Mo 4.73 -2.51 -10.09; Mo 0.51 0.53 11.50; Mo 1.65 1.38 -11.43; Mo -1.49 0.54 -11.65; Mo -2.48 -0.46 11.50; Mo 1.50 -2.46 11.49; Mo -0.43 -2.34 -11.63; Mo -5.47 3.52 9.94; Mo 2.43 -1.56 -11.63; Mo -0.48 3.52 11.55; Mo -1.50 -3.45 11.55; Mo 3.49 1.53 11.55; Mo 5.06 -5.36 -9.70; Mo -3.48 2.53 11.49; Mo -2.56 3.43 -11.63; Mo -3.34 -3.60 -11.43; Mo 0.35 -5.29 -11.43; Mo 2.50 4.52 11.50; Mo 5.33 -0.30 -11.43; Mo 4.55 2.64 -11.63; Mo -5.46 -1.46 11.55; Mo 3.49 -4.44 -11.65; Mo -0.49 -1.48 13.08; Mo -1.49 1.55 13.07; Mo 2.54 -0.46 13.10; Mo 1.50 2.52 13.08; Mo -4.48 5.51 11.50; Mo -3.48 -2.46 13.08; Mo -4.51 0.53 13.09; Mo 3.49 -3.43 13.07; Mo -2.44 4.52 13.10; Mo 0.47 5.51 13.09; Mo -5.47 3.50 13.08"}, "run_times": ["relaxations with the learned potential PET-MAD, which propose the guest's sites, 3 runs (128 to 164 atoms): 103 to 237 s each on 16 vCPUs (AMD EPYC).", "r²SCAN relaxation, 4 runs (128 to 129 atoms): 177 to 510 s each on 8 vCPUs (AMD EPYC).", "r²SCAN single point, with a search for lower electronic states, in the DFT code, 8 runs (128 to 164 atoms): 340 to 1,771 s each on 16 vCPUs (AMD EPYC, Intel Xeon).", "r²SCAN single point, with a search for lower electronic states, in the DFT code, 2 runs (128 to 164 atoms): 34 to 82 s each on one H200.", "PBEsol stresses of the perfect crystal, for its lattice, in the DFT code (1 atoms): 5 s on 16 vCPUs (AMD EPYC).", "PBEsol single point, with a search for lower electronic states, in the DFT code, 5 runs (128 to 164 atoms): 21 to 36 s each on one H200.", "RPBE stresses of the perfect crystal, for its lattice, in the DFT code (1 atoms): 4 s on 16 vCPUs (AMD EPYC).", "RPBE single point, with a search for lower electronic states, in the DFT code, 4 runs (128 to 164 atoms): 20 to 36 s each on one H200.", "RPBE single point, with a search for lower electronic states, in the DFT code (128 atoms): 17 s on one H100.", "r²SCAN relaxation, 20 runs (164 atoms): 314 to 1,871 s each on 16 vCPUs (AMD EPYC, AMD EPYC 9755, AMD EPYC 9R45, Intel Xeon, Intel Xeon 6975P-C).", "r²SCAN relaxation (164 atoms): 37 s on one H200.", "r²SCAN single point, with a search for lower electronic states, in the DFT code, in which at least one calculation stopped for want of memory, 2 runs: 547 to 581 s each on 16 vCPUs (Intel Xeon).", "r²SCAN single point, with a search for lower electronic states, in the DFT code, 2 runs (164 atoms): 1,440 to 2,826 s each on 32 vCPUs (AMD EPYC, Intel Xeon).", "PBEsol single point, with a search for lower electronic states, in the DFT code, 2 runs (164 atoms): 918 to 1,339 s each on 16 vCPUs (AMD EPYC, Intel Xeon).", "RPBE single point, with a search for lower electronic states, in the DFT code, 2 runs (164 atoms): 1,853 to 3,275 s each on 16 vCPUs (Intel Xeon)."]}